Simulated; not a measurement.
{"formula": "Sr2Sn3O8", "space_group": "C2/m", "property": "lattice thermal conductivity", "of": {"temperature_K": 300}, "method": {"name": "the phonons' Boltzmann equation with three-phonon, four-phonon and isotope scattering, and wave-like tunnelling between branches, on forces from r²SCAN", "program": "The DFT code, phono3py 4.13 and FourPhonon 1.3, with our own scripts for the force constants", "known_error": "In our test of r²SCAN near 300 K on 44 crystals that are bonded in three dimensions, it lay typically 13% above single crystals' measured values and 50% above polycrystals', and one in ten was off by a factor of 2."}, "notes": ["The crystal is taken as perfectly ordered, and any mixing of its elements on one kind of site, as in a solid solution, would usually lower the conductivity, and greatly if their masses differ widely.", "The conductivity is a mean over directions, for the perfect lattice as it is at 0 K, whether or not that survives to this temperature.", "The force constants were fitted to the forces in 108 randomly displaced supercells, with Born charges found by perturbation theory with r²SCAN.", "The strongest bonds set the cubic forces' share, which says little of a loosely held atom.", "The carriers' medians are weighted by the heat that each mode carries, and that of the free path needn't be the product of the other two. These medians follow whichever modes still carry the heat, so more scattering can raise them.", "Branches are counted from the lowest at each wavevector.", "The phonons' mesh has 630 wavevectors, and a listed mode's share of the heat is that of all its equivalent wavevectors together. The modes nearest Γ also stand for the longer waves that the mesh misses, so their shares, and those of the lowest frequencies, depend on the mesh.", "Tunnelling between branches is in the conductivity, and is left out of the shares of the heat and of the medians.", "The grains' walls are taken to scatter every phonon. The values by axis within one grain have the bulk crystal's tunnelling.", "An element's sites are numbered in the order in which the structure lists them.", "Wavevectors q are in the reciprocal axes of the conventional cell.", "The values leave out spin–orbit coupling.", "The remaining notes are on the crystal's structure and ground state.", "The gap in r²SCAN is typically 20 to 30% too narrow, by our tests."], "structure": {"cell": {"a": 11.925, "b": 6.432, "c": 5.405, "beta": 110.43}, "sites": [["Sr", "4i", 0.2804, 0, 0.8384], ["Sn", "2a", 0, 0, 0], ["Sn", "4h", 0, 0.2609, 0.5], ["O", "4i", 0.0965, 0, 0.4083], ["O", "4i", 0.3932, 0, 0.5375], ["O", "8j", 0.1012, 0.2183, 0.8915]], "relaxed_in": "r²SCAN", "starting_structure": "a guess, made by putting other elements into a structure that a learned potential had relaxed, and scaling its cell"}, "values": {"conductivity_W_per_m_K": 9.4, "conductivity_by_axis_W_per_m_K": {"a": 7.5, "b": 9.9, "c": 11}, "principal_conductivities_W_per_m_K": [7.0, 9.9, 11], "isotopically_pure_conductivity_W_per_m_K": 9.5, "conductivity_in_100_nm_grains_W_per_m_K": 5.2, "conductivity_by_axis_within_one_100_nm_grain_W_per_m_K": {"a": 4.0, "b": 5.6, "c": 6.2}, "frequency_below_which_heat_is_carried_in_100_nm_grains_cm-1": {"50%": 74, "90%": 188}, "percent_of_heat_by_the_lowest_three_branches_in_100_nm_grains": 70, "lattice_thermal_diffusivity_mm2_per_s": 4.3, "isochoric_heat_capacity_MJ_per_m3_K": 2.18, "heat_carriers": {"median_free_path_nm": 76, "median_speed_km_per_s": 2.9, "median_lifetime_ps": 22, "percent_of_heat_capacity_that_carries_half_the_heat": 0.78}, "frequency_below_which_heat_is_carried_cm-1": {"50%": 57, "90%": 136}, "percent_of_heat_by_frequency_cm-1": {"0 to 25": 11, "25 to 50": 31, "50 to 75": 28, "75 to 100": 13, "100 to 125": 6, "125 to 150": 4, "150 to 175": 2, "175 to 200": 1, "200 to 225": 1, "over 225": 4}, "percent_of_heat_by_branch": {"1": 24, "2": 31, "3": 28, "4": 3, "5": 1, "6": 1, "7 to 39": 11}, "modes_that_carry_the_most_heat": [{"branch": 3, "at": "q = (0, 1/7, 0)", "equivalent_wavevectors": 2, "frequency_cm-1": 45, "speed_km_per_s": 5.8, "lifetime_ps": 54, "percent_of_heat": 2.8}, {"branch": 3, "at": "q = (1/5, 0, 0)", "equivalent_wavevectors": 2, "frequency_cm-1": 32, "speed_km_per_s": 5.2, "lifetime_ps": 89, "percent_of_heat": 2.7}, {"branch": 3, "at": "q = (1/5, 1/7, −1/9)", "equivalent_wavevectors": 4, "frequency_cm-1": 61, "speed_km_per_s": 5.5, "lifetime_ps": 37, "percent_of_heat": 2.6}, {"branch": 3, "at": "q = (0, 0, 1/9)", "equivalent_wavevectors": 2, "frequency_cm-1": 42, "speed_km_per_s": 5.8, "lifetime_ps": 53, "percent_of_heat": 2.4}, {"branch": 1, "at": "q = (1/5, 0, −1/9)", "equivalent_wavevectors": 2, "frequency_cm-1": 21, "speed_km_per_s": 2.9, "lifetime_ps": 210, "percent_of_heat": 2.3}, {"branch": 3, "at": "q = (1/5, 1/7, 0)", "equivalent_wavevectors": 4, "frequency_cm-1": 51, "speed_km_per_s": 5.5, "lifetime_ps": 31, "percent_of_heat": 2.2}, {"branch": 3, "at": "q = (0, 1/7, 1/9)", "equivalent_wavevectors": 4, "frequency_cm-1": 62, "speed_km_per_s": 5.7, "lifetime_ps": 29, "percent_of_heat": 2.2}, {"branch": 2, "at": "q = (1/5, 1/7, 0)", "equivalent_wavevectors": 4, "frequency_cm-1": 29, "speed_km_per_s": 3.1, "lifetime_ps": 91, "percent_of_heat": 2.1}], "heat_capacity_weighted_anharmonic_linewidth_percent_of_frequency": 1.4, "cubic_forces_at_classical_thermal_displacements_percent_of_harmonic": 15, "four_phonon_percent_of_heat_carrying_phonons_scattering": 3, "tunnelling_percent_of_conductivity": 3}, "ground_state": {"method": "r²SCAN", "program": "dft", "energy_above_hull_meV_per_atom": 20, "magnetic_order": "none"}, "notes_on_the_results": {"notes": ["The direction of the lowest principal value lies along the normal to b and c.", "The conductivity would be 3% higher without four-phonon scattering, and unchanged in the relaxation-time approximation.", "Our own correction for the longest sound waves, which phono3py's mesh samples poorly, gives 15% of the conductivity.", "Tunnelling isn't calculated again for the mean values without four-phonon scattering, with one isotope of each element and in grains, but is held at 0.24 W/(m K).", "By the fitted force constants, the lowest optical mode at Γ is 113 cm⁻¹, with 59% of its kinetic energy on Sn (59% on Sn2) and 33% on Sr; and the lowest mode of the waves that double the cell, at the zone-boundary point q = (1, 0, 0), is 53 cm⁻¹, moving the atoms mostly along b, with 75% of its kinetic energy on Sn (56% on Sn2 and 18% on Sn1) and 21% on O.", "A separate calculation of its harmonic spectrum, by frozen waves, found no imaginary mode at its own wavevectors."]}, "run_times": {"this_property": ["Drawing of randomly displaced supercells: 1 s on 4 vCPUs (AMD EPYC).", "r²SCAN single point, 68 runs: from 11 s (39 atoms, 4 k-points) to 37 s (65 atoms, 4 k-points) on 4 vCPUs (AMD EPYC), summing to 26 min.", "r²SCAN single point, 44 runs: from 9 s (52 atoms, 2×2×2 k-mesh) to 32 s (65 atoms, 2×2×2 k-mesh) on 16 vCPUs (AMD EPYC), summing to 9.1 min.", "r²SCAN DFPT permittivity and Born charges with their ground state (13 atoms, 48 k-points, further k-points of its own for the field's response): 14 s on 16 vCPUs (AMD EPYC).", "phono3py and FourPhonon, phonon Boltzmann transport with three-phonon scattering and randomly sampled four-phonon processes, after a fit of force constants to given forces (13 atoms, 630 three-phonon q-points): 6.0 min on 16 vCPUs (Intel Xeon).", "Together these used 5.8 vCPU-hours."]}}